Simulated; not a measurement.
{"material": "Pm-3m YAg(110) on P2₁/c As₂Se₃(010)", "family": "metals on semiconductors and insulators", "design": {"substrate": "As2Se3", "film": "YAg", "fit": 1}, "method": "One abrupt interface between two stoichiometric slabs in vacuum, at 0 K, with the film strained to the substrate. Indices are on the axes of each space group's standard setting. Each crystal was relaxed beforehand in r²SCAN+rVV10 in VASP. The learned potential PET-MAD ranked its faces and endings, and with D3 chose the arrangement, and but for magnetic metals and some other magnets set the film's thinning and inner displacements and each slab's far face, which DFT holds as they are. r²SCAN+rVV10 in our DFT code (PAW, 480 eV, dipole correction) relaxed up to 6 Å on each side of the interface, and the same atoms of each slab alone, for up to three pairs of endings. The values are those of the pair with the highest work of separation less the cost of its two cuts, which is the potential's less what the bare slabs gain in DFT. Band edges are those of the unstrained bulk crystals in HSE06, plus any spin–orbit shift from r²SCAN in VASP, lined up by the atoms' potentials in each slab's middle, and followed to the interface along any field there.", "check_against_measurements": {"summary": "The barriers were compared with published measurements on 249 pairs, whatever face was measured and with a pair's two barriers related by its measured gap, and were 0.45 eV off for electrons and 0.53 for holes (root mean square), with the largest misses on wide gaps. Their differences between two substrates under one metal beat predicting none, though for electrons only narrowly without the gaps of over 5 eV, but those between two metals on one substrate didn't: they were 0.44 eV off against 0.38, though 70% of those measured at 0.2 eV or more had the right sign. The works were compared with those of 62 pairs, mostly from liquid drops on ceramics or glass and then raised by 28% (the median by which the solid metals' calculated surface energies exceed their liquids' measured surface tensions), and were 0.76 J/m² too high on average, most of all on nitrides, SiC and diamond, and their differences were worse than predicting none (1.04 against 0.54 J/m²). The dipole is unchecked. Where two metals' barriers were calculated to differ by 0.65 eV or more, the measured difference was typically a third of that, so a ranking of metals is the calculation's, and may not hold in real contacts. The 25 electron barriers that were calculated at 0.6 eV or less, with 1.5 eV or more for holes, were 0.5 eV too low on average. About a fifth of the library was added after this comparison: most of its magnets, ordered alloys and semimetals, every crystal of over 24 atoms, and those with Pr, Nd or a noble gas. Eleven electron barriers with those metals, seven of them Cr's, were then 0.77 eV off, or 0.43 without Cr on BN, which was 2.2 eV too low. Three more were stopped unfinished.", "properties": {"electron barrier": {"bar": "missed, with an error in a change of substrate of 0.63 eV, against a bar of 0.40 and 1.31 for predicting no change", "least_change_taken_as_resolved": "0.65 eV"}, "hole barrier": {"bar": "missed, with an error in a change of substrate of 0.80 eV, against a bar of 0.40 and 1.71 for predicting no change", "least_change_taken_as_resolved": "0.8 eV"}}, "failed": {"a barrier's change between two metals on one substrate": "an error of 0.44 eV, against a bar of 0.40 and 0.38 for predicting no change", "work of separation": "an error in a change of 1.04 J/m², against a bar of 0.45 and 0.54 for predicting no change"}}, "known_limit": "Against measurements of liquid metals on crystals with a gap, this method's works of separation did worse than predicting no change. They are those of ideal, clean faces, and can be many times the measured ones, above all on diamond, SiC and nitrides.", "warnings": ["Nothing tests how far the two crystals would react in time, or whether this interface could be grown. Other faces, endings or oxygen contents can give very different values."], "caution": "Some of these results are doubtful; see the notes after them.", "substrate": {"formula": "As2Se3", "space_group": "P2_1/c", "lattice_lengths_A": [4.306, 9.982, 12.828], "face": "(010)", "cells_in_the_ending": 1, "outer_planes_before_relaxing": "Se₂, As₂Se at 1.0 Å, As₂Se at 2.2 Å, Se₂ at 3.0 Å", "on_the_relaxed_bare_face": "each element's outermost atom lies at a depth of 0.0 Å for Se and 0.8 Å for As", "hse06_gap_eV": 1.96, "r2scan_rvv10_gap_without_spin_orbit_coupling_eV": 1.47, "spin_orbit_coupling_included": true, "bare_ionisation_energy_eV": 5.66, "bare_electron_affinity_eV": 3.69}, "film": {"formula": "YAg", "space_group": "Pm-3m", "lattice_lengths_A": [3.61, 3.61, 3.61], "face": "(110)", "cells_in_the_ending": 1, "outer_planes_before_relaxing": "YAg, YAg at 2.6 Å", "on_the_relaxed_bare_face": "each element's outermost atom lies at a depth of 0.0 Å for Y and 0.4 Å for Ag", "note": "The lattice lengths are the unstrained crystal's, and the bare levels the strained film's.", "bare_work_function_eV": 3.47}, "fit": "6 cells of YAg(110) on 2 of As₂Se₃(010), with [1-12] along [100], in 104.4 Å² and 160 atoms; the film is strained by −2.3% and −3.3% in the plane and +2.7% along its normal", "values": {"electron_barrier_eV": 1.37, "hole_barrier_eV": 0.59, "work_of_separation_J_per_m2": 3.0, "shortest_distance_across_A": 2.53, "interface_dipole_eV": -1.59}, "standard_errors": {}, "definitions": {"electron_barrier_eV": "The substrate's conduction edge less the Fermi level.", "hole_barrier_eV": "The Fermi level less the substrate's valence edge.", "work_of_separation_J_per_m2": "The energy to part the interface into two relaxed slabs, with the film still strained.", "shortest_distance_across_A": "The shortest distance between an atom of the substrate and one of the film.", "interface_dipole_eV": "How far joining raises the film's levels against the substrate's, from where a common vacuum level puts them."}, "search": ["the learned potential PET-MAD, with D3's dispersion, relaxed 32 placings, and has a work of separation of 2.17 J/m² for this one", "As₂Se₃ ends, before relaxing and in one cell of its face, in Se₂, As₂Se at 1.0 Å, As₂Se at 2.2 Å, Se₂ at 3.0 Å", "YAg ends, before relaxing and in one cell of its face, in YAg, YAg at 2.6 Å"], "other_endings": [], "bonding": "shortest distance across 2.53 Å (Ag–Se, the film's atom first); contacts within 1.17 times their covalent radii and 0.7 Å of both atoms' shortest: Ag–Se 5.7 per nm² at 2.53–2.78 Å, Y–Se 20.1 per nm² at 2.69–3.28 Å, Y–As 10.5 per nm² at 2.81–3.44 Å, Ag–As 1.9 per nm² at 2.83–3.09 Å", "structure": {"cell_A": [[8.613, 0.0, 0.0], [-0.109, 12.122, 0.0], [0.0, 0.0, 50.4]], "symbols": "Se Se As As Se Se As As Se Se Se Se As As Se Se As As Se Se Se Se As As Se Se As As Se Se Se Se As As Se Se As As Se Se Se Se As As Se Se As As Se Se Se Se As As Se Se As As Se Se Se Se As As Se Se As As Se Se Se Se As As Se Se As As Se Se Se Se As As Se Se As As Se Se Se Se As As Se Se As As Se Se Y Ag Y Ag Y Ag Y Ag Y Ag Y Ag Y Ag Y Ag Y Ag Y Ag Y Ag Y Ag Y Ag Y Ag Y Ag Y Ag Y Ag Y Ag Y Ag Y Ag Y Ag Y Ag Y Ag Y Ag Y Ag Y Ag Y Ag Y Ag Y Ag Y Ag", "substrate_atoms": 100, "positions_from_the_learned_potential_A": [[2.31, 10.37, 6.88], [2.38, 4.96, 7.04], [3.85, 12.05, 7.73], [3.94, 3.3, 7.88], [0.33, 7.64, 7.93], [2.53, 1.57, 8.87], [1.75, 9.35, 8.97], [1.75, 6.02, 9.09], [0.17, 11.0, 9.79], [0.22, 4.33, 9.97], [4.12, 7.92, 11.87], [4.18, 1.18, 12.15], [2.62, 6.2, 12.72], [2.61, 2.86, 12.93], [1.81, 10.65, 12.98], [4.01, 4.59, 13.94], [0.4, 8.92, 13.99], [0.52, 0.13, 14.21], [1.97, 7.25, 14.77], [2.02, 1.86, 15.05], [2.17, 10.26, 16.86], [2.23, 4.88, 17.14], [3.68, 11.99, 17.71], [3.8, 3.2, 17.92], [0.18, 7.53, 17.97], [2.39, 1.47, 18.93], [1.59, 9.26, 18.98], [1.58, 5.93, 19.2], [0.02, 10.94, 19.76], [0.07, 4.2, 20.04], [4.12, 7.92, 21.85], [4.18, 1.18, 22.14], [2.62, 6.2, 22.7], [2.61, 2.86, 22.92], [1.81, 10.65, 22.96], [4.01, 4.59, 23.92], [0.4, 8.92, 23.97], [0.52, 0.13, 24.19], [1.97, 7.25, 24.75], [2.02, 1.86, 25.04], [2.68, 10.89, 26.97], [3.33, 4.05, 27.27], [4.55, 12.0, 27.89], [4.96, 2.47, 27.87], [1.95, 7.13, 29.32], [3.73, 1.27, 29.69], [2.97, 8.97, 30.41], [4.64, 5.79, 30.41], [1.36, 10.76, 30.58], [2.17, 3.71, 31.02], [6.62, 10.37, 6.88], [6.69, 4.96, 7.04], [8.16, 12.05, 7.73], [8.25, 3.3, 7.88], [4.64, 7.64, 7.93], [6.84, 1.57, 8.87], [6.05, 9.35, 8.97], [6.05, 6.02, 9.09], [4.48, 11.0, 9.79], [4.52, 4.33, 9.97], [8.43, 7.92, 11.87], [8.48, 1.18, 12.15], [6.92, 6.2, 12.72], [6.91, 2.86, 12.93], [6.11, 10.65, 12.98], [8.32, 4.59, 13.94], [4.71, 8.92, 13.99], [4.82, 0.13, 14.21], [6.28, 7.25, 14.77], [6.33, 1.86, 15.05], [6.48, 10.26, 16.86], [6.53, 4.88, 17.14], [7.99, 11.99, 17.71], [8.1, 3.2, 17.92], [4.49, 7.53, 17.97], [6.7, 1.47, 18.93], [5.9, 9.26, 18.98], [5.89, 5.93, 19.2], [4.33, 10.94, 19.76], [4.38, 4.2, 20.04], [8.43, 7.92, 21.85], [8.48, 1.18, 22.14], [6.92, 6.2, 22.7], [6.91, 2.86, 22.92], [6.11, 10.65, 22.96], [8.32, 4.59, 23.92], [4.71, 8.92, 23.97], [4.82, 0.13, 24.19], [6.28, 7.25, 24.75], [6.33, 1.86, 25.04], [7.88, 10.04, 27.22], [8.43, 4.69, 27.54], [0.61, 11.61, 28.06], [1.24, 3.12, 28.13], [5.68, 7.63, 29.33], [8.21, 1.31, 30.98], [7.61, 8.41, 30.5], [0.02, 6.3, 30.49], [5.51, 10.95, 31.05], [6.25, 4.02, 30.64], [8.13, 4.33, 43.52], [2.4, 3.32, 43.22], [0.97, 2.31, 40.81], [0.95, 5.34, 40.96], [8.13, 4.33, 38.22], [2.4, 3.32, 38.22], [1.03, 2.42, 35.73], [1.13, 5.46, 35.01], [8.37, 4.1, 32.43], [2.8, 3.44, 33.49], [8.08, 10.39, 43.52], [2.34, 9.38, 43.22], [0.92, 8.37, 40.81], [0.89, 11.41, 40.96], [8.08, 10.39, 38.22], [2.34, 9.38, 38.22], [0.83, 8.43, 35.56], [0.96, 11.5, 35.03], [7.89, 10.58, 32.46], [2.31, 9.44, 33.19], [2.37, 6.35, 43.52], [5.25, 5.34, 43.22], [3.82, 4.33, 40.81], [3.8, 7.37, 40.96], [2.37, 6.35, 38.22], [5.25, 5.34, 38.22], [3.94, 4.43, 35.8], [3.8, 7.38, 34.98], [2.42, 6.39, 32.21], [5.32, 5.21, 33.18], [2.43, 0.29, 43.52], [5.2, 11.4, 43.22], [3.77, 10.39, 40.81], [3.85, 1.3, 40.96], [2.43, 0.29, 38.22], [5.2, 11.4, 38.22], [3.65, 10.33, 35.78], [3.88, 1.32, 35.03], [2.15, 0.85, 32.16], [4.83, 11.32, 33.48], [5.22, 8.37, 43.52], [8.1, 7.36, 43.22], [6.68, 6.35, 40.81], [6.65, 9.39, 40.96], [5.22, 8.37, 38.22], [8.1, 7.36, 38.22], [6.77, 6.29, 35.56], [6.47, 9.27, 35.04], [5.2, 8.34, 32.23], [8.11, 7.36, 33.1], [5.28, 2.31, 43.52], [8.16, 1.3, 43.22], [6.73, 0.29, 40.81], [6.71, 3.32, 40.96], [5.28, 2.31, 38.22], [8.16, 1.3, 38.22], [6.68, 0.18, 35.75], [6.62, 3.22, 35.04], [5.58, 1.65, 31.9], [8.13, 1.3, 33.59]], "relaxed_positions_A": [[2.31, 10.37, 6.88], [2.38, 4.96, 7.04], [3.85, 12.05, 7.73], [3.94, 3.3, 7.88], [0.33, 7.64, 7.93], [2.53, 1.57, 8.87], [1.75, 9.35, 8.97], [1.75, 6.02, 9.09], [0.17, 11.0, 9.79], [0.22, 4.33, 9.97], [4.12, 7.92, 11.87], [4.18, 1.18, 12.15], [2.62, 6.2, 12.72], [2.61, 2.86, 12.93], [1.81, 10.65, 12.98], [4.01, 4.59, 13.94], [0.4, 8.92, 13.99], [0.52, 0.13, 14.21], [1.97, 7.25, 14.77], [2.02, 1.86, 15.05], [2.17, 10.26, 16.86], [2.23, 4.88, 17.14], [3.68, 11.99, 17.71], [3.8, 3.2, 17.92], [0.18, 7.53, 17.97], [2.39, 1.47, 18.93], [1.59, 9.26, 18.98], [1.58, 5.93, 19.2], [0.02, 10.94, 19.76], [0.07, 4.2, 20.04], [4.12, 7.92, 21.85], [4.18, 1.18, 22.14], [2.62, 6.2, 22.7], [2.61, 2.86, 22.92], [1.81, 10.65, 22.96], [4.01, 4.59, 23.92], [0.4, 8.92, 23.97], [0.52, 0.13, 24.19], [1.97, 7.25, 24.75], [2.02, 1.86, 25.04], [2.72, 10.97, 27.45], [2.18, 3.92, 27.67], [4.48, 12.53, 27.74], [4.35, 2.96, 27.95], [2.4, 7.89, 29.34], [4.32, 1.47, 29.96], [3.98, 7.73, 31.31], [4.14, 6.12, 29.36], [1.43, 10.65, 31.18], [2.82, 4.0, 31.39], [6.62, 10.37, 6.88], [6.69, 4.96, 7.04], [8.16, 12.05, 7.73], [8.25, 3.3, 7.88], [4.64, 7.64, 7.93], [6.84, 1.57, 8.87], [6.05, 9.35, 8.97], [6.05, 6.02, 9.09], [4.48, 11.0, 9.79], [4.52, 4.33, 9.97], [8.43, 7.92, 11.87], [8.48, 1.18, 12.15], [6.92, 6.2, 12.72], [6.91, 2.86, 12.93], [6.11, 10.65, 12.98], [8.32, 4.59, 13.94], [4.71, 8.92, 13.99], [4.82, 0.13, 14.21], [6.28, 7.25, 14.77], [6.33, 1.86, 15.05], [6.48, 10.26, 16.86], [6.53, 4.88, 17.14], [7.99, 11.99, 17.71], [8.1, 3.2, 17.92], [4.49, 7.53, 17.97], [6.7, 1.47, 18.93], [5.9, 9.26, 18.98], [5.89, 5.93, 19.2], [4.33, 10.94, 19.76], [4.38, 4.2, 20.04], [8.43, 7.92, 21.85], [8.48, 1.18, 22.14], [6.92, 6.2, 22.7], [6.91, 2.86, 22.92], [6.11, 10.65, 22.96], [8.32, 4.59, 23.92], [4.71, 8.92, 23.97], [4.82, 0.13, 24.19], [6.28, 7.25, 24.75], [6.33, 1.86, 25.04], [8.05, 9.49, 27.83], [7.48, 2.93, 27.98], [0.6, 11.29, 28.63], [0.97, 1.89, 28.28], [5.59, 7.23, 27.92], [7.84, 1.58, 31.31], [7.66, 8.14, 33.54], [0.46, 6.83, 30.24], [5.75, 10.79, 31.08], [6.52, 5.2, 31.24], [7.89, 4.82, 43.7], [2.16, 3.81, 43.4], [0.73, 2.8, 41.0], [0.7, 5.84, 41.15], [7.89, 4.82, 38.41], [2.16, 3.81, 38.41], [0.75, 2.75, 36.12], [0.85, 5.76, 35.8], [8.86, 4.03, 30.08], [1.8, 3.73, 33.7], [7.84, 10.88, 43.7], [2.1, 9.87, 43.4], [0.68, 8.86, 41.0], [0.65, 11.9, 41.15], [7.83, 10.89, 38.41], [2.1, 9.88, 38.41], [0.7, 8.86, 35.72], [0.46, 11.92, 35.65], [7.79, 10.98, 32.82], [2.61, 9.63, 33.32], [2.13, 6.84, 43.7], [5.01, 5.83, 43.4], [3.58, 4.82, 41.0], [3.56, 7.86, 41.15], [2.13, 6.84, 38.41], [5.01, 5.83, 38.41], [3.66, 4.66, 35.79], [3.46, 7.7, 35.33], [1.75, 6.69, 32.74], [4.96, 6.06, 33.37], [2.18, 0.78, 43.7], [4.96, 11.9, 43.4], [3.53, 10.89, 41.0], [3.61, 1.8, 41.15], [2.18, 0.78, 38.41], [4.95, 11.9, 38.41], [3.48, 10.85, 35.85], [3.36, 1.6, 34.79], [2.0, 1.22, 31.66], [4.66, 11.8, 33.26], [4.98, 8.86, 43.7], [7.86, 7.85, 43.4], [6.44, 6.84, 41.0], [6.41, 9.88, 41.15], [4.98, 8.87, 38.41], [7.86, 7.86, 38.41], [6.42, 6.9, 35.78], [6.48, 10.0, 35.72], [6.66, 8.31, 30.22], [7.82, 4.93, 33.62], [5.04, 2.8, 43.7], [7.92, 1.79, 43.4], [6.49, 0.78, 41.0], [6.46, 3.82, 41.15], [5.04, 2.8, 38.41], [7.92, 1.79, 38.41], [6.23, 0.85, 35.8], [6.51, 3.79, 35.75], [5.44, 2.93, 32.33], [8.07, 1.91, 33.81]], "largest_force_eV_per_A": 0.042}, "notes_on_the_results": {"warnings": ["The joined cell has rearranged, moving an atom of As in As₂Se₃ by 5.0 Å and an atom of Y in YAg by 3.4 Å, and another search could end elsewhere.", "The crystals have begun to react or mix, and the values include that. These atoms have lost at least half of their shortest bonds to their own crystal, and are bonded to the other: 1 As of As₂Se₃ (from Se to Ag), 5 Se of As₂Se₃ (from As to Ag), 3 Se of As₂Se₃ (from As to Y), 2 As of As₂Se₃ (from Se to Y) and 2 Y of YAg (from Ag to Se).", "In the joined cell, through much of the slab of YAg, some distances between neighbours have changed by about 0.5 Å beyond any strain, so it may no longer have the structure that is named."]}, "run_times": ["structure search with the learned potential PET-MAD and D3 (160 atoms): 266 s on 16 vCPUs (Intel Xeon).", "r²SCAN+rVV10 potentials and edges of a bulk crystal in our DFT code (20 atoms): 7 s on 16 vCPUs (AMD EPYC).", "HSE06 band edges of a bulk crystal in our DFT code (20 atoms): 35 s on 16 vCPUs (AMD EPYC).", "r²SCAN+rVV10 relaxation of a slab in our DFT code, 4 runs (60 to 160 atoms): 27 to 2,869 s each on 16 vCPUs (AMD EPYC, Intel Xeon).", "r²SCAN+rVV10 single point of a slab in our DFT code (160 atoms): 355 s on 60 vCPUs (Intel Xeon).", "r²SCAN+rVV10 single point of a slab in our DFT code, 2 runs (60 to 100 atoms): 42 to 242 s each on 16 vCPUs (AMD EPYC)."]}